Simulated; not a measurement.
{"formula": "La8Al3Ge9", "space_group": "C2/m", "property": "magnetic ground state among collinear orders", "method": {"name": "r²SCAN", "program": "dft", "known_error": "On metals with no moment on V to Ni or in an f shell in our tests, it told rightly whether a magnet has a net moment or is an antiferromagnet in 4 of 7, gave moments to 7 of 18 that have no magnetic order, and made weak magnets' moments several times too large. Its competing phases and elements may have used any of our builds. Put on one zero, their energies agreed within 0.13 meV per atom in nine of ten, but about one magnetic run in fifty ended in another state."}, "notes": ["The moments are spins alone, and a site's is that within a sphere whose radius is about 0.4 of its atom's shortest bond.", "A label such as La1 counts that element's sites, in the structure's order."], "caution": "Some of these results are doubtful; see the notes after them.", "values": {"magnetic_order": "ferromagnetic", "kind_of_order_is_decided_in_this_method": true, "net_moment_μB_per_formula_unit": 1.33, "magnetisation_T": 0.031, "site_moments_μB": {"La1": 0.08, "La3": 0.1, "La4": 0.04}, "spin_polarisation_at_fermi_level_percent": -6, "list_of_orders": [{"order": "parallel spins", "energy_meV_per_magnetic_atom": 0}, {"order": "no moments", "energy_meV_per_magnetic_atom": 9.1}]}, "structure": {"cell": {"a": 11.195, "b": 4.298, "c": 20.75, "beta": 97.11}, "sites": [["La", "4i", 0.04, 0, 0.1761], ["La", "4i", 0.1947, 0, 0.5702], ["La", "4i", 0.2775, 0, 0.9275], ["La", "4i", 0.4839, 0, 0.3212], ["Al", "2a", 0, 0, 0], ["Al", "4i", 0.2419, 0, 0.7524], ["Ge", "2d", 0, 0.5, 0.5], ["Ge", "4i", 0.0901, 0, 0.4231], ["Ge", "4i", 0.1982, 0, 0.3172], ["Ge", "4i", 0.3288, 0, 0.18], ["Ge", "4i", 0.4347, 0, 0.0682]], "relaxed_in": "r²SCAN", "starting_structure": "a guess, made by putting other elements into another crystal's structure, and relaxing or resizing it with learned potentials"}, "ground_state": {"method": "r²SCAN", "program": "dft", "energy_above_hull_meV_per_atom": 72}, "notes_on_the_results": {"notes": ["By their coarse meshes of k-points, the list's energies can be several meV off.", "The polarisation is averaged over about 0.1 eV, and is negative since it favours the minority spin.", "DFT often gives a metal weak moments that the real one lacks, so this one's may not be real.", "This is the lowest state found from seven collinear starts. The list's distances and energies, per magnetic atom, are from rougher runs with fewer k-points, on the structure relaxed from parallel spins. With the full k-points, and relaxed only where that promised a gain, the best other state lies 9.1 meV per magnetic atom higher. Most of the moment lies outside the spheres of the atoms that count as magnetic, so these energies aren't couplings between those atoms' spins. The atoms that count as magnetic here are half of the La."]}}